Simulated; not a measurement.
{"material": "P4mm BaTiO₃(100) on P6₃mc CdS(10-10)", "family": "junctions of semiconductors and insulators", "design": {"substrate": "CdS", "film": "BaTiO3", "fit": 1}, "method": "One abrupt interface between two stoichiometric slabs in vacuum, at 0 K, with the film strained to the substrate. Indices are on the axes of each space group's standard setting. Each crystal was relaxed beforehand in r²SCAN+rVV10 in VASP. The learned potential PET-MAD ranked its faces and endings, and with D3 chose the arrangement, and but for magnetic metals and some other magnets set the film's thinning and inner displacements and each slab's far face, which DFT holds as they are. r²SCAN+rVV10 in our DFT code (PAW, 480 eV, dipole correction) relaxed up to 6 Å on each side of the interface, and the same atoms of each slab alone, for up to three pairs of endings. The values are those of the pair with the highest work of separation less the cost of its two cuts, which is the potential's less what the bare slabs gain in DFT. Band edges are those of the unstrained bulk crystals in HSE06, plus any spin–orbit shift from r²SCAN in VASP, lined up by the atoms' potentials in each slab's middle, and followed to the interface along any field there.", "check_against_measurements": {"summary": "The valence offsets were compared with published measurements on 103 pairs, whatever face was measured, and the conduction offsets on 40, many of them derived from measured gaps. They were 0.91 and 0.93 eV off (root mean square). Half of the valence offsets were within 0.38 eV, but 19 missed by over 1 eV, and the worst by 3.9 eV. Sorted afterwards, those with a face that is said to be made neutral by a partly filled plane, or with a warning of a field, did no better than predicting no change, and those with a gap of over 6 eV were about 1.2 eV off. The work and the dipole are unchecked. About a fifth of the library was added after this comparison: most of its magnets, ordered alloys and semimetals, every crystal of over 24 atoms, and those with Pr, Nd or a noble gas.", "properties": {"valence offset": {"bar": "missed, with a mean error in a change of 0.92 eV, against a bar of 0.35 and 1.76 for predicting no change", "least_change_taken_as_resolved": "0.95 eV"}, "conduction offset": {"bar": "missed, with a mean error in a change of 0.70 eV, against a bar of 0.35 and 1.42 for predicting no change", "least_change_taken_as_resolved": "0.95 eV"}}}, "warnings": ["Nothing tests how far the two crystals would react in time, or whether this interface could be grown. Other faces, endings or oxygen contents can give very different values."], "substrate": {"formula": "CdS", "space_group": "P6_3mc", "lattice_lengths_A": [4.149, 4.149, 6.761], "face": "(10-10)", "cells_in_the_ending": 1, "outer_planes_before_relaxing": "CdS, CdS at 1.2 Å", "on_the_relaxed_bare_face": "each element's outermost atom lies at a depth of 0.0 Å for S and 0.8 Å for Cd", "hse06_gap_eV": 2.19, "r2scan_rvv10_gap_without_spin_orbit_coupling_eV": 1.59, "spin_orbit_coupling_included": true, "bare_ionisation_energy_eV": 6.74, "bare_electron_affinity_eV": 4.55}, "film": {"formula": "BaTiO3", "space_group": "P4mm", "lattice_lengths_A": [3.976, 3.976, 4.038], "face": "(100)", "cells_in_the_ending": 1, "outer_planes_before_relaxing": "TiO₂, BaO at 2.0 Å", "on_the_relaxed_bare_face": "each element's outermost atom lies at a depth of 0.0 Å for O, 0.1 Å for Ti and 1.9 Å for Ba", "note": "The lattice lengths are the unstrained crystal's, and the bare levels the strained film's.", "hse06_gap_eV": 3.28, "r2scan_rvv10_gap_without_spin_orbit_coupling_eV": 2.21, "spin_orbit_coupling_included": true, "bare_ionisation_energy_eV": 7.35, "bare_electron_affinity_eV": 4.06}, "fit": "5 cells of BaTiO₃(100) on 3 of CdS(10-10), with [001] along [1-210], in 84.2 Å² and 197 atoms; the film is strained by +2.8% and +2.0% in the plane and −1.3% along its normal", "values": {"valence_offset_eV": -1.44, "conduction_offset_eV": -0.35, "work_of_separation_J_per_m2": 0.75, "shortest_distance_across_A": 2.22, "interface_dipole_eV": -0.83, "alignment": "staggered (type II), with the lower conduction edge in BaTiO₃ and the higher valence edge in CdS"}, "standard_errors": {}, "definitions": {"valence_offset_eV": "The film's valence edge less the substrate's.", "conduction_offset_eV": "The film's conduction edge less the substrate's.", "work_of_separation_J_per_m2": "The energy to part the interface into two relaxed slabs, with the film still strained.", "shortest_distance_across_A": "The shortest distance between an atom of the substrate and one of the film.", "interface_dipole_eV": "How far joining raises the film's levels against the substrate's, from where a common vacuum level puts them."}, "search": ["the learned potential PET-MAD, with D3's dispersion, relaxed 32 placings of 2 pairs of endings, and has a work of separation of 0.78 J/m² for this one", "CdS ends, before relaxing and in one cell of its face, in CdS, CdS at 1.2 Å", "BaTiO₃ ends, before relaxing and in one cell of its face, in TiO₂, BaO at 2.0 Å"], "other_endings": ["in the same DFT with BaTiO₃ ending in BaO, TiO₂ at 2.0 Å, which ranks 0.14 J/m² behind: valence offset +0.29 eV, conduction offset +1.38 eV, dipole −2.43 eV and work of separation 0.61 J/m², with a bare ionisation energy of 4.01 eV for BaTiO₃ and O–Cd nearest across (its joined cell's furthest atom, of Cd, moved 0.90 Å; less sure, for a field in a slab)"], "bonding": "shortest distance across 2.22 Å (O–Cd, the film's atom first); contacts within 1.17 times their covalent radii and 0.7 Å of both atoms' shortest: O–Cd 3.6 per nm² at 2.22–2.44 Å, Ti–S 3.6 per nm² at 2.51–2.58 Å, Ti–Cd 1.2 per nm² at 3.00 Å", "structure": {"cell_A": [[4.149, 0.0, 0.0], [0.0, 20.282, 0.0], [0.0, 0.0, 53.76]], "symbols": "Cd S Cd S Cd S Cd S Cd S Cd S Cd S Cd S Cd S Cd S Cd S Cd S Cd S Cd S Cd S Cd S Cd S Cd S Cd S Cd S Cd S Cd S Cd S Cd S Cd S Cd S Cd S Cd S Cd S Cd S Cd S Cd S Cd S Cd S Cd S Cd S Ba O Ti O O Ba O Ti O O Ba O Ti O O Ba O Ti O O Ba O Ti O O Ba O Ti O O Ba O Ti O O Ba O Ti O O Ba O Ti O O Ba O Ti O O Ba O Ti O O Ba O Ti O O Ba O Ti O O Ba O Ti O O Ba O Ti O O Ba O Ti O O Ba O Ti O O Ba O Ti O O Ba O Ti O O Ba O Ti O O Ba O Ti O O Ba O Ti O O Ba O Ti O O Ba O Ti O O Ba O Ti O O", "substrate_atoms": 72, "positions_from_the_learned_potential_A": [[2.08, 19.83, 8.1], [2.07, 4.02, 7.34], [0.0, 3.36, 8.58], [0.0, 0.77, 8.73], [0.0, 20.23, 11.15], [0.0, 4.18, 11.05], [2.07, 3.38, 12.28], [2.07, 0.84, 12.28], [2.07, 0.0, 14.67], [2.07, 4.22, 14.67], [0.0, 3.38, 15.87], [0.0, 0.84, 15.87], [4.15, 0.0, 18.26], [4.15, 4.22, 18.26], [2.07, 3.38, 19.46], [2.07, 0.84, 19.46], [2.07, 0.0, 21.86], [2.07, 4.22, 21.86], [4.15, 3.56, 23.17], [0.01, 1.03, 22.81], [0.07, 20.28, 25.02], [3.61, 4.04, 25.62], [1.18, 2.7, 26.8], [2.14, 0.45, 26.35], [2.08, 6.3, 8.1], [2.07, 10.78, 7.34], [0.0, 10.13, 8.58], [0.0, 7.54, 8.73], [0.0, 6.71, 11.15], [0.0, 10.94, 11.05], [2.07, 10.14, 12.28], [2.07, 7.6, 12.28], [2.07, 6.76, 14.67], [2.07, 10.98, 14.67], [0.0, 10.14, 15.87], [0.0, 7.6, 15.87], [4.15, 6.76, 18.26], [4.15, 10.98, 18.26], [2.07, 10.14, 19.46], [2.07, 7.6, 19.46], [2.07, 6.76, 21.86], [2.07, 10.98, 21.86], [4.14, 10.18, 23.13], [0.02, 7.59, 23.09], [0.11, 6.51, 25.46], [4.06, 11.23, 25.52], [1.93, 10.07, 26.43], [2.18, 7.6, 26.37], [2.08, 13.07, 8.1], [2.07, 17.54, 7.34], [0.0, 16.89, 8.58], [0.0, 14.3, 8.73], [0.0, 13.47, 11.15], [0.0, 17.7, 11.05], [2.07, 16.9, 12.28], [2.07, 14.36, 12.28], [2.07, 13.52, 14.67], [2.07, 17.74, 14.67], [0.0, 16.9, 15.87], [0.0, 14.36, 15.87], [4.15, 13.52, 18.26], [4.15, 17.74, 18.26], [2.07, 16.9, 19.46], [2.07, 14.36, 19.46], [2.07, 13.52, 21.86], [2.07, 17.74, 21.86], [0.0, 16.77, 22.92], [0.01, 14.28, 23.07], [0.15, 13.84, 25.61], [4.13, 17.81, 25.19], [2.02, 17.6, 26.52], [2.22, 15.0, 26.42], [0.62, 1.64, 46.35], [2.53, 3.77, 46.42], [2.73, 3.64, 44.55], [0.45, 3.72, 44.54], [2.6, 1.74, 44.53], [0.59, 1.65, 42.53], [2.55, 3.76, 42.54], [2.74, 3.61, 40.59], [0.42, 3.75, 40.59], [2.58, 1.77, 40.59], [0.59, 1.65, 38.63], [2.55, 3.76, 38.63], [2.74, 3.61, 36.67], [0.42, 3.75, 36.67], [2.58, 1.77, 36.67], [0.59, 1.65, 34.7], [2.55, 3.76, 34.71], [2.76, 3.62, 32.81], [0.44, 3.74, 32.78], [2.59, 1.79, 32.74], [0.59, 1.7, 30.74], [2.63, 3.82, 30.85], [2.84, 3.83, 29.03], [0.5, 3.83, 28.85], [2.52, 2.03, 28.79], [0.62, 5.7, 46.35], [2.53, 7.82, 46.42], [2.73, 7.69, 44.55], [0.45, 7.78, 44.54], [2.6, 5.8, 44.53], [0.59, 5.71, 42.53], [2.55, 7.82, 42.54], [2.74, 7.67, 40.59], [0.42, 7.8, 40.59], [2.58, 5.83, 40.59], [0.59, 5.71, 38.63], [2.55, 7.82, 38.63], [2.74, 7.67, 36.67], [0.42, 7.8, 36.67], [2.58, 5.83, 36.67], [0.59, 5.71, 34.7], [2.55, 7.82, 34.71], [2.74, 7.69, 32.76], [0.42, 7.79, 32.76], [2.6, 5.84, 32.77], [0.63, 5.79, 30.8], [2.53, 7.85, 30.79], [2.74, 7.62, 28.82], [0.33, 7.77, 28.87], [2.58, 5.78, 28.91], [0.62, 9.76, 46.35], [2.53, 11.88, 46.42], [2.73, 11.75, 44.55], [0.45, 11.83, 44.54], [2.6, 9.86, 44.53], [0.59, 9.76, 42.53], [2.55, 11.88, 42.54], [2.74, 11.73, 40.59], [0.42, 11.86, 40.59], [2.58, 9.88, 40.59], [0.59, 9.77, 38.63], [2.55, 11.87, 38.63], [2.74, 11.73, 36.67], [0.42, 11.86, 36.67], [2.58, 9.88, 36.67], [0.59, 9.77, 34.7], [2.55, 11.87, 34.71], [2.75, 11.68, 32.81], [0.43, 11.81, 32.79], [2.59, 9.85, 32.81], [0.6, 9.71, 30.71], [2.57, 11.72, 30.86], [2.8, 11.74, 29.03], [0.42, 11.82, 28.93], [2.5, 9.92, 28.67], [0.62, 13.81, 46.35], [2.53, 15.94, 46.42], [2.73, 15.81, 44.55], [0.45, 15.89, 44.54], [2.6, 13.91, 44.53], [0.59, 13.82, 42.53], [2.55, 15.93, 42.54], [2.74, 15.78, 40.59], [0.42, 15.92, 40.59], [2.58, 13.94, 40.59], [0.59, 13.82, 38.63], [2.55, 15.93, 38.63], [2.74, 15.78, 36.67], [0.42, 15.92, 36.67], [2.58, 13.94, 36.67], [0.59, 13.82, 34.7], [2.55, 15.93, 34.71], [2.73, 15.82, 32.72], [0.39, 15.92, 32.72], [2.59, 13.94, 32.74], [0.59, 13.79, 30.85], [2.48, 15.93, 30.74], [2.71, 15.48, 28.84], [0.31, 15.76, 28.82], [2.58, 13.71, 29.07], [0.62, 17.87, 46.35], [2.53, 19.99, 46.42], [2.73, 19.86, 44.55], [0.45, 19.94, 44.54], [2.6, 17.97, 44.53], [0.59, 17.88, 42.53], [2.55, 19.99, 42.54], [2.74, 19.84, 40.59], [0.42, 19.97, 40.59], [2.58, 18.0, 40.59], [0.59, 17.88, 38.63], [2.55, 19.99, 38.63], [2.74, 19.84, 36.67], [0.42, 19.97, 36.67], [2.58, 18.0, 36.67], [0.59, 17.88, 34.7], [2.55, 19.99, 34.71], [2.73, 19.83, 32.71], [0.39, 19.95, 32.71], [2.55, 18.0, 32.69], [0.53, 17.88, 30.55], [2.5, 20.05, 30.73], [2.69, 20.03, 28.79], [0.29, 20.14, 28.81], [2.46, 18.19, 28.6]], "relaxed_positions_A": [[2.08, 19.83, 8.1], [2.07, 4.02, 7.34], [0.0, 3.36, 8.58], [0.0, 0.77, 8.73], [0.0, 20.23, 11.15], [0.0, 4.18, 11.05], [2.07, 3.38, 12.28], [2.07, 0.84, 12.28], [2.07, 0.0, 14.67], [2.07, 4.22, 14.67], [0.0, 3.38, 15.87], [0.0, 0.84, 15.87], [4.15, 0.0, 18.26], [4.15, 4.22, 18.26], [2.07, 3.38, 19.46], [2.07, 0.84, 19.46], [2.07, 0.0, 21.86], [2.07, 4.22, 21.86], [4.14, 3.56, 23.16], [0.01, 1.03, 22.81], [0.06, 20.27, 25.01], [3.58, 4.03, 25.64], [1.2, 2.69, 26.79], [2.15, 0.43, 26.37], [2.08, 6.3, 8.1], [2.07, 10.78, 7.34], [0.0, 10.13, 8.58], [0.0, 7.54, 8.73], [0.0, 6.71, 11.15], [0.0, 10.94, 11.05], [2.07, 10.14, 12.28], [2.07, 7.6, 12.28], [2.07, 6.76, 14.67], [2.07, 10.98, 14.67], [0.0, 10.14, 15.87], [0.0, 7.6, 15.87], [4.15, 6.76, 18.26], [4.15, 10.98, 18.26], [2.07, 10.14, 19.46], [2.07, 7.6, 19.46], [2.07, 6.76, 21.86], [2.07, 10.98, 21.86], [4.14, 10.18, 23.12], [0.02, 7.59, 23.1], [0.11, 6.51, 25.46], [4.05, 11.23, 25.53], [1.91, 10.06, 26.46], [2.18, 7.59, 26.39], [2.08, 13.07, 8.1], [2.07, 17.54, 7.34], [0.0, 16.89, 8.58], [0.0, 14.3, 8.73], [0.0, 13.47, 11.15], [0.0, 17.7, 11.05], [2.07, 16.9, 12.28], [2.07, 14.36, 12.28], [2.07, 13.52, 14.67], [2.07, 17.74, 14.67], [0.0, 16.9, 15.87], [0.0, 14.36, 15.87], [4.15, 13.52, 18.26], [4.15, 17.74, 18.26], [2.07, 16.9, 19.46], [2.07, 14.36, 19.46], [2.07, 13.52, 21.86], [2.07, 17.74, 21.86], [0.0, 16.76, 22.91], [0.01, 14.28, 23.07], [0.15, 13.84, 25.6], [4.11, 17.81, 25.19], [2.0, 17.6, 26.52], [2.22, 15.0, 26.44], [0.62, 1.64, 46.35], [2.53, 3.77, 46.42], [2.73, 3.64, 44.55], [0.45, 3.72, 44.54], [2.6, 1.75, 44.53], [0.6, 1.65, 42.53], [2.55, 3.77, 42.54], [2.74, 3.62, 40.6], [0.42, 3.75, 40.6], [2.59, 1.77, 40.6], [0.59, 1.65, 38.63], [2.55, 3.76, 38.64], [2.74, 3.62, 36.67], [0.42, 3.75, 36.67], [2.59, 1.77, 36.67], [0.59, 1.65, 34.71], [2.55, 3.76, 34.71], [2.77, 3.63, 32.81], [0.45, 3.74, 32.78], [2.59, 1.79, 32.75], [0.59, 1.7, 30.74], [2.64, 3.82, 30.84], [2.84, 3.83, 29.03], [0.5, 3.83, 28.84], [2.52, 2.02, 28.79], [0.62, 5.7, 46.35], [2.53, 7.83, 46.42], [2.73, 7.7, 44.55], [0.45, 7.78, 44.54], [2.6, 5.8, 44.53], [0.6, 5.71, 42.53], [2.55, 7.82, 42.54], [2.74, 7.67, 40.6], [0.42, 7.8, 40.6], [2.59, 5.83, 40.6], [0.59, 5.71, 38.63], [2.55, 7.82, 38.64], [2.74, 7.67, 36.67], [0.42, 7.8, 36.67], [2.59, 5.83, 36.67], [0.59, 5.71, 34.71], [2.55, 7.82, 34.71], [2.75, 7.69, 32.76], [0.43, 7.79, 32.76], [2.6, 5.83, 32.77], [0.63, 5.79, 30.8], [2.54, 7.85, 30.8], [2.74, 7.63, 28.84], [0.34, 7.78, 28.89], [2.59, 5.79, 28.92], [0.62, 9.76, 46.35], [2.53, 11.88, 46.42], [2.73, 11.75, 44.55], [0.45, 11.83, 44.54], [2.6, 9.86, 44.53], [0.6, 9.77, 42.53], [2.55, 11.88, 42.54], [2.74, 11.73, 40.6], [0.42, 11.86, 40.6], [2.59, 9.88, 40.6], [0.59, 9.77, 38.63], [2.55, 11.88, 38.64], [2.74, 11.73, 36.67], [0.42, 11.86, 36.67], [2.59, 9.88, 36.67], [0.59, 9.77, 34.71], [2.55, 11.88, 34.71], [2.76, 11.69, 32.81], [0.43, 11.81, 32.79], [2.59, 9.85, 32.81], [0.6, 9.72, 30.72], [2.58, 11.72, 30.85], [2.8, 11.75, 29.03], [0.42, 11.82, 28.93], [2.5, 9.92, 28.68], [0.62, 13.81, 46.35], [2.53, 15.94, 46.42], [2.73, 15.81, 44.55], [0.45, 15.89, 44.54], [2.6, 13.91, 44.53], [0.6, 13.82, 42.53], [2.55, 15.94, 42.54], [2.74, 15.78, 40.6], [0.42, 15.92, 40.6], [2.59, 13.94, 40.6], [0.59, 13.82, 38.63], [2.55, 15.93, 38.64], [2.74, 15.78, 36.67], [0.42, 15.92, 36.67], [2.59, 13.94, 36.67], [0.59, 13.82, 34.71], [2.55, 15.93, 34.71], [2.73, 15.82, 32.72], [0.39, 15.92, 32.72], [2.59, 13.94, 32.74], [0.59, 13.79, 30.85], [2.49, 15.93, 30.74], [2.72, 15.49, 28.85], [0.31, 15.77, 28.83], [2.6, 13.71, 29.09], [0.62, 17.87, 46.35], [2.53, 20.0, 46.42], [2.73, 19.86, 44.55], [0.45, 19.95, 44.54], [2.6, 17.97, 44.53], [0.6, 17.88, 42.53], [2.55, 19.99, 42.54], [2.74, 19.84, 40.6], [0.42, 19.97, 40.6], [2.59, 18.0, 40.6], [0.59, 17.88, 38.63], [2.55, 19.99, 38.64], [2.74, 19.84, 36.67], [0.42, 19.97, 36.67], [2.59, 18.0, 36.67], [0.59, 17.88, 34.71], [2.55, 19.99, 34.71], [2.73, 19.84, 32.71], [0.39, 19.95, 32.71], [2.56, 17.99, 32.7], [0.53, 17.89, 30.55], [2.5, 20.05, 30.74], [2.69, 20.02, 28.79], [0.3, 20.12, 28.83], [2.47, 18.18, 28.61]], "largest_force_eV_per_A": 0.055}, "notes_on_the_results": {"warnings": ["In the slab of BaTiO₃, the elements' potentials have shifted from the bulk's by amounts that differ by 0.52 eV, and their mean places its edges."]}, "run_times": ["structure search with the learned potential PET-MAD and D3 (197 atoms): 256 s on 16 vCPUs (Intel Xeon).", "r²SCAN+rVV10 potentials and edges of a bulk crystal in our DFT code, 2 runs (4 to 5 atoms): 5 to 7 s each on 16 vCPUs (Intel Xeon).", "HSE06 band edges of a bulk crystal in our DFT code, 2 runs (4 to 5 atoms): 14 to 23 s each on 16 vCPUs (Intel Xeon).", "r²SCAN+rVV10 relaxation of a slab in our DFT code, 5 runs (72 to 197 atoms): 47 to 2,717 s each on 16 vCPUs (AMD EPYC).", "r²SCAN+rVV10 single point of a slab in our DFT code, 2 runs (197 atoms): 286 to 565 s each on 60 vCPUs (AMD EPYC, Intel Xeon).", "r²SCAN+rVV10 single point of a slab in our DFT code, 3 runs (72 to 125 atoms): 85 to 178 s each on 16 vCPUs (AMD EPYC, Intel Xeon)."]}